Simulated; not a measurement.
{"reaction": "TiH3Br + SiH4 → TiH4 + SiH3Br", "what": "Exchange of ligands in the gas: Br on Ti changes places with H on the Si of SiH4.", "about": "One reaction of two uncharged molecules in the gas. The first is a precursor for atomic layer or chemical vapour deposition, a fragment of one or the product of its earlier exchanges, and the other a co-reactant, etchant, by-product or radical that it may meet. Such reactions run where doses overlap, and are only analogues of those on a surface. The reaction was listed by rule, so the same pair may react faster in another way, and its molecules may never have been made. Each is taken as a monomer, though some, such as BH3 and many of Al's, dimerise. Formulas show which atoms are joined, and no multiple bonds.", "method": {"program": "PySCF 2.15.1, in Gaussian basis sets with density fitting. Elements beyond Kr have scalar-relativistic core potentials, and lighter ones no relativity.", "search": "The learned potential OrbMol-v2 searched each molecule's shapes, conformers and spins. It sought the path from random guesses with the bonds half made, and by drawing the free molecules together, and followed each saddle down on both sides. Isomers of one complex are taken to interconvert freely.", "structures": "The lowest few forms of each molecule and the lowest path's saddles were relaxed in ωB97X-D3(BJ), in def2-TZVP with def2-SVP on C and H. So were that path's intermediates, and the reactants' complex and the deepest one where the potential binds them by over 34 kJ/mol, in one whole spin. That functional also gave the harmonic vibrations (by finite differences), the dipoles, the Mayer bond orders and the Hirshfeld charges, whose free atoms are spherical, spin-restricted Hartree–Fock ones.", "energies": "Single points on those structures in def2-TZVPD, with no counterpoise correction. ωB97M-V is the main method, and each molecule has the spin that is lowest in it. Open shells are unrestricted, and so is a singlet saddle, pair's complex or molecule with a partly filled d shell, where ωB97X-D3(BJ) finds that lower. Those states were tested for stability only in that functional, from which the others start. The d⁰ molecules of Cr, Ru and Os were tested too, unless a doubt says otherwise, but are taken as open shells only where all four functionals prefer that by 8 kJ/mol or more, since exact exchange favours it. Other singlet molecules are restricted and untested. r²SCAN has no exact exchange, and usually puts barriers too low. Spin–orbit coupling is left out, but for the levels of free O, OH and halogen atoms, which are from separate first-order PBE0 runs in our DFT code.", "CCSD(T)": "On restricted Hartree–Fock orbitals with a frozen core, in def2-TZVPP, plus MP2's change on going to def2-QZVPP. It isn't extrapolated to a complete basis. Transition metals' outer s and p shells, and the d shells of Ga to Br and In to I, are correlated in these valence bases with no counterpoise correction, which overbinds their saddles and complexes (by up to 26 kJ/mol, or 39%, in a few tests in MP2).", "thermal_terms": "Ideal gases at 1 bar, of rigid rotors with unscaled harmonic vibrations, each in one conformer. The entropy of modes under about 100 cm⁻¹ is damped by Grimme's formula. All the methods share these terms.", "rates": "Transition-state theory from the free reactants over each saddle, with Eckart's tunnelling. That is in series with their meeting, as hard spheres 5 Å across, and with the products' parting, by detailed balance with such a meeting (or for a single product, with its falling apart at kT/h). They're forward rates, in the limit of high pressure, with any complex in a steady state. An error of 10 kJ/mol changes one eightfold at 300 °C. The shared entropies' error can be tenfold too, and isn't in the spread."}, "known_errors": ["Against measurements on small molecules, ωB97M-V missed three of our five marks. Its reaction enthalpies are off by 7 kJ/mol on average (8%) in 27 cases with no transition metal, which passed, and by 20 (24%) in 14 with one, which missed. Its 16 rates of abstraction are off threefold on average, which passed. Its 12 other rates are off twentyfold, and their changes between like cases by 106%, which missed. The worst are its only two of transition metals: Ti(NMe2)4 with NH3 is ten million times too slow, for no known reason, and Fe(CO)4 with H2, which changes spin, 20,000 times too fast. Its 20 activation energies are off by 7 kJ/mol (42%), which missed. In that order CCSD(T), which lacks that Ti case, is off by 6%, 16%, elevenfold, eightfold and 21%. Four more cases have no calculated rate. Nearly all the rates are of silanes and germanes, and none is of Mo, W, Ru, Rh or Ir, nor of an exchange between centres, a silylation, an addition to an oxo or a transfer of O.", "In 47 random cases with a rate, most of them small, a separate search from other random starts gave one over ten times higher in 1 (2%), by 300,000 times, and over ten times lower in 2.", "DFT refines only the potential's lowest saddle for a stage, unless that fails. "], "molecules": {"TiH3Br": {"spin": "singlet", "reacting_bonds": ["Ti–Br 2.31 Å, order 1.13"], "dipole_D": 0.68, "symmetry_number": 3}, "SiH4": {"spin": "singlet", "reacting_bonds": ["Si–H 1.48 Å, order 0.96"], "charges_e": ["Si +0.29"], "dipole_D": 0.0, "symmetry_number": 12}, "TiH4": {"spin": "singlet", "reacting_bonds": ["Ti–H 1.69 Å, order 0.97"], "dipole_D": 0.0, "symmetry_number": 12}, "SiH3Br": {"spin": "singlet", "reacting_bonds": ["Si–Br 2.21 Å, order 1.13"], "charges_e": ["Si +0.31"], "dipole_D": 1.37, "symmetry_number": 3}}, "reaction_enthalpy_at_298_K_kJ_mol": {"ωB97M-V": 122.0, "PW6B95-D3(BJ)": 130.6, "PBE0-D3(BJ)": 128.9, "r²SCAN-D4": 137.5, "CCSD(T)": 139.4, "range": "17.4 kJ/mol, 13% of their mean size", "signs": "agree"}, "of_which_zero_point_kJ_mol": -3.8, "reaction_entropy_at_298_K_J_mol_K": -1.6, "ωB97M-V_reaction_free_energy_at_1_bar_kJ_mol": {"100 °C": 122.6, "200 °C": 122.7, "300 °C": 122.8, "400 °C": 122.8}, "paths": [{"whole_spin": "singlet", "tries": 192, "path": "The lowest that one search found. A lower one may exist.", "another_search": "Those tries were in two searches, and the other's path is 0.9 powers of ten slower at 300 °C in ωB97M-V.", "stages": [{"no_barrier": "On the potential the free products can fall together into the reactants' complex with no barrier. ωB97X-D3(BJ) single points at 21 places on that approach, from +1 to -174 kJ/mol over those molecules in their lowest spins, show none over 4 kJ/mol, though one between two of them wouldn't show, and that functional and basis tend to bind more than ωB97M-V does."}], "lowest_complexes_found": [{"what": "the reactants' complex", "enthalpy_over_the_free_reactants_at_298_K_kJ_mol": {"ωB97M-V": -26.0, "PW6B95-D3(BJ)": -41.7, "PBE0-D3(BJ)": -49.0, "r²SCAN-D4": -43.6, "range": "23.0 kJ/mol, 57% of their mean size", "signs": "agree"}, "entropy_at_298_K_J_mol_K": -130.7, "parting": ["Ti–Br 2.35 Å, order 1.05", "Si–H 1.55 Å, order 0.70"], "forming": ["Ti–H 1.99 Å, order 0.25", "Si–Br 4.29 Å, order 0.00"], "other_bonds_between_the_two": ["Ti–Si 2.51 Å, order 0.56", "Ti–H 1.99 Å, order 0.25", "H–Si 1.91 Å, order 0.29"], "charge_on_the_first_reactants_atoms_e": -0.15}]}], "rates": {"no_saddle": "The methods enter only by the reaction's free energy, so their agreement says nothing of the rate's error.", "°C": [100, 200, 300, 400], "log10_rate_constant_cm3_per_molecule_and_s": {"ωB97M-V": [-26.6, -22.9, -20.5, -18.8], "PW6B95-D3(BJ)": [-27.8, -23.9, -21.3, -19.5], "PBE0-D3(BJ)": [-27.6, -23.7, -21.2, -19.4], "r²SCAN-D4": [-28.8, -24.6, -21.9, -20.0], "CCSD(T)": [-29.0, -24.8, -22.1, -20.2], "range": [2.4, 1.9, 1.6, 1.4]}, "ωB97M-V_log10_chance_per_collision": [-17.2, -13.6, -11.3, -9.6], "ωB97M-V_limited_at_300_°C_by": "the products' parting, so this is only a ceiling, and the need to line up can make the real rate far lower"}, "run_times": ["search over shapes, conformers and spins, with the learned potential OrbMol-v2, 4 runs (5 atoms): 13 to 17 s each on 4 vCPUs (AMD EPYC, Intel Xeon).", "ωB97X-D3(BJ) relaxations and vibrations, and single points in four functionals, in PySCF, 4 runs (5 atoms): 24 to 60 s each on 4 vCPUs (AMD EPYC).", "search for a reaction's path, with the learned potential OrbMol-v2, 2 runs (10 atoms): 211 to 325 s each on 16 vCPUs (AMD EPYC).", "ωB97X-D3(BJ) saddle search and vibrations, and single points in four functionals, in PySCF (10 atoms): 1,036 s on 8 vCPUs (AMD EPYC).", "ωB97X-D3(BJ) relaxation of a complex, its vibrations, and single points in four functionals, in PySCF, 2 runs (10 atoms): 289 to 569 s each on 8 vCPUs (AMD EPYC, Intel Xeon).", "CCSD(T) in a triple-zeta basis, and MP2 in that and a quadruple-zeta one, in PySCF (10 atoms): 483 s on 8 vCPUs (AMD EPYC).", "ωB97X-D3(BJ) single points along a path, in PySCF (10 atoms): 124 s on 8 vCPUs (Intel Xeon).", "CCSD(T) in a triple-zeta basis, and MP2 in that and a quadruple-zeta one, in PySCF, 4 runs (5 atoms): 31 to 130 s each on 4 vCPUs (AMD EPYC)."]}